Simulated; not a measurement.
{"series": "WS₂ on MoS₂, antiparallel", "what_changes": "the vertical field", "about": "These values are gathered from the members' own records, and the series may have further members that aren't given here. A pair of members is compared in the methods that have both. The methods disagree on it if two put it in opposite orders, each by more than any stated margin, and it's otherwise too close to tell if one is within that margin. Signs are counted likewise. A percentage is null where the mean size is within the margin. Agreement between methods doesn't show that they're right.", "quantities": [{"quantity": "the gap in the first hollow (AbA BaB), in eV", "methods_and_checks": ["Plane-wave PAW DFT in VASP, for free-standing layers with static nuclei, each in its method's own structure. Any values in HSE06 or the RPA are instead single points on the r²SCAN+rVV10 structures. Each layer's type of structure is assumed, and it may never have been made in that form. A stacking's letters are its planes' sites from the bottom, with capitals for the anions and a space between layers. A step is the electrostatic potential in the vacuum above less that below. The response to a field wasn't checked against measurements. The atoms are held."], "members": [{"member": "−2 V/nm", "r²SCAN+rVV10": 1.371, "LDA": 1.242, "HSE06": 1.771}, {"member": "−1 V/nm", "r²SCAN+rVV10": 1.313, "LDA": 1.234}, {"member": "−0.4 V/nm", "r²SCAN+rVV10": 1.275, "LDA": 1.225}, {"member": "0 V/nm", "r²SCAN+rVV10": 1.247, "LDA": 1.217, "HSE06": 1.634}, {"member": "+0.4 V/nm", "r²SCAN+rVV10": 1.219, "LDA": 1.207}, {"member": "+1 V/nm", "r²SCAN+rVV10": 1.173, "LDA": 1.191}, {"member": "+2 V/nm", "r²SCAN+rVV10": 1.093, "LDA": 1.157, "HSE06": 1.464}], "agreement": {"margin": 0.003, "all methods": {"on_each_member's_sign": {"agree": 7, "disagree": 0}, "on_each_pair's_order": {"agree": 21, "disagree": 0}}, "LDA against r²SCAN+rVV10": {"on_each_member's_sign": {"agree": 7, "disagree": 0}, "on_each_pair's_order": {"agree": 21, "disagree": 0}, "mean_difference": -0.0311, "mean_absolute_difference_as_percent_of_the_mean_size": 4.4, "mean_absolute_difference_in_changes_between_members_as_percent_of_their_mean_size": 69.3}, "HSE06 against r²SCAN+rVV10": {"on_each_member's_sign": {"agree": 3, "disagree": 0}, "on_each_pair's_order": {"agree": 3, "disagree": 0}, "mean_difference": 0.386, "mean_absolute_difference_as_percent_of_the_mean_size": 31.2, "mean_absolute_difference_in_changes_between_members_as_percent_of_their_mean_size": 10.4}}}, {"quantity": "the gap in the second hollow (AbA CbC), in eV", "methods_and_checks": ["Plane-wave PAW DFT in VASP, for free-standing layers with static nuclei, each in its method's own structure. Any values in HSE06 or the RPA are instead single points on the r²SCAN+rVV10 structures. Each layer's type of structure is assumed, and it may never have been made in that form. A stacking's letters are its planes' sites from the bottom, with capitals for the anions and a space between layers. A step is the electrostatic potential in the vacuum above less that below. The response to a field wasn't checked against measurements. The atoms are held."], "members": [{"member": "−2 V/nm", "r²SCAN+rVV10": 1.391, "LDA": 1.365, "HSE06": 1.794}, {"member": "−1 V/nm", "r²SCAN+rVV10": 1.331, "LDA": 1.356}, {"member": "−0.4 V/nm", "r²SCAN+rVV10": 1.29, "LDA": 1.341}, {"member": "0 V/nm", "r²SCAN+rVV10": 1.261, "LDA": 1.32, "HSE06": 1.65}, {"member": "+0.4 V/nm", "r²SCAN+rVV10": 1.231, "LDA": 1.298}, {"member": "+1 V/nm", "r²SCAN+rVV10": 1.183, "LDA": 1.264}, {"member": "+2 V/nm", "r²SCAN+rVV10": 1.097, "LDA": 1.204, "HSE06": 1.469}], "agreement": {"margin": 0.003, "all methods": {"on_each_member's_sign": {"agree": 7, "disagree": 0}, "on_each_pair's_order": {"agree": 21, "disagree": 0}}, "LDA against r²SCAN+rVV10": {"on_each_member's_sign": {"agree": 7, "disagree": 0}, "on_each_pair's_order": {"agree": 21, "disagree": 0}, "mean_difference": 0.052, "mean_absolute_difference_as_percent_of_the_mean_size": 4.7, "mean_absolute_difference_in_changes_between_members_as_percent_of_their_mean_size": 42.6}, "HSE06 against r²SCAN+rVV10": {"on_each_member's_sign": {"agree": 3, "disagree": 0}, "on_each_pair's_order": {"agree": 3, "disagree": 0}, "mean_difference": 0.388, "mean_absolute_difference_as_percent_of_the_mean_size": 31.0, "mean_absolute_difference_in_changes_between_members_as_percent_of_their_mean_size": 10.5}}}, {"quantity": "the energy of the second hollow (AbA CbC) over the first hollow (AbA BaB), in meV per cell", "methods_and_checks": ["Plane-wave PAW DFT in VASP, for free-standing layers with static nuclei, each in its method's own structure. Any values in HSE06 or the RPA are instead single points on the r²SCAN+rVV10 structures. Each layer's type of structure is assumed, and it may never have been made in that form. A stacking's letters are its planes' sites from the bottom, with capitals for the anions and a space between layers. A step is the electrostatic potential in the vacuum above less that below. The response to a field wasn't checked against measurements. The atoms are held."], "members": [{"member": "−2 V/nm", "r²SCAN+rVV10": 16.25, "LDA": 27.52}, {"member": "−1 V/nm", "r²SCAN+rVV10": 16.26, "LDA": 27.55}, {"member": "−0.4 V/nm", "r²SCAN+rVV10": 16.26, "LDA": 27.56}, {"member": "0 V/nm", "r²SCAN+rVV10": 16.26, "LDA": 27.56}, {"member": "+0.4 V/nm", "r²SCAN+rVV10": 16.27, "LDA": 27.57}, {"member": "+1 V/nm", "r²SCAN+rVV10": 16.27, "LDA": 27.57}, {"member": "+2 V/nm", "r²SCAN+rVV10": 16.27, "LDA": 27.57}]}, {"quantity": "the energy of the bridge over the first hollow (AbA BaB), in meV per cell"}]}